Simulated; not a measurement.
{"formula": "K2TaF6", "space_group": "P4_2/mnm", "property": "effective masses", "method": {"name": "r²SCAN without spin–orbit coupling or phonons, as the bare bands' conductivity masses, averaged over each edge's carriers at 300 K", "program": "The DFT code and BoltzTraP2 26.3.1"}, "notes": ["A carrier's mass is the harmonic mean over directions.", "The distance to the next band is the least at one k-point, among the states within 0.1 eV of the edge.", "A density-of-states mass is that of one band with both spins which would hold as many carriers.", "Spin–orbit coupling on its heavy atoms can change the masses markedly.", "The moments are held in their order, which a real crystal may have lost at 300 K. Another order, even of nearly the same energy, can halve or double a heavy mass.", "Values are capped at 50 mₑ. A heavier mass is only rough, and the interpolation's noise can make it far too light.", "The remaining notes are on the crystal's structure and ground state.", "The magnetic orders were compared without spin–orbit coupling, which is strong on Ta, and can change which is lowest.", "r²SCAN can choose the wrong magnetic order, or give one to a crystal that really has none."], "caution": "Some of these results are doubtful; see the notes after them.", "structure": {"cell": {"a": 5.592, "c": 11.049}, "sites": [["K", "4e", 0, 0, 0.3373], ["Ta", "2a", 0, 0, 0], ["F", "4f", 0.255, 0.255, 0], ["F", "8j", 0.3226, 0.3226, 0.3741]], "relaxed_in": "r²SCAN", "starting_structure": "a guess, made by putting other elements into a known structure and scaling its cell"}, "values": {"electron_mass_mₑ": "over 50", "electron_masses_by_direction_mₑ": {"in the ab plane": "over 50", "along c": "over 50"}, "electron_density_of_states_mass_mₑ": 16, "effective_density_of_conduction_states_at_300_K_per_cm3": 1.6e+21, "conduction_bottom_at": "Γ", "distance_to_the_next_conduction_band_of_its_spin_eV": 0.0, "distance_to_the_conduction_bottom_of_the_other_spin_eV": 0.47, "hole_mass_mₑ": "over 50", "hole_masses_by_direction_mₑ": {"in the ab plane": "over 50", "along c": "over 50"}, "hole_density_of_states_mass_mₑ": 20, "effective_density_of_valence_states_at_300_K_per_cm3": 2.3e+21, "valence_top_at": "Z", "distance_to_the_next_valence_band_of_its_spin_eV": 0.0, "distance_to_the_valence_top_of_the_other_spin_eV": "over 3"}, "ground_state": {"method": "r²SCAN", "program": "dft", "energy_above_hull_meV_per_atom": 135, "magnetic_order": "ferromagnetic", "kind_of_order_is_decided_in_this_method": false}, "notes_on_the_results": {"notes": ["Electrons, whose edge lies at Γ: 140 mₑ in the ab plane and 79 along c, with a harmonic mean of 110. Their density-of-states mass, that of one band with both spins which would hold as many carriers as all their valleys do, is 16.2 mₑ. At the edge's own wavevector, the next band of its spin lies 0.04 eV higher. Among the states within 0.1 eV of the edge, that vertical distance falls to zero. The other spin's edge lies about 0.47 eV higher.", "The valence band comes within 0.02 eV of its top at Γ too.", "Holes, whose edge lies at Z: 81 mₑ in the ab plane and 26000 along c, with a harmonic mean of 120. Their band comes within 0.02 eV of that edge at Γ, where the gap counts as direct. Their density-of-states mass, that of one band with both spins which would hold as many carriers as all their valleys do, is 20.1 mₑ. Two bands of one spin meet at the edge, to within 5 meV. The other spin's edge lies about 6.44 eV lower.", "The gap of these bands, 0.68 eV, is well under HSE06's, 2.05, so their edges may be other states than the real ones, or have other shapes.", "The interpolation failed our checks on a uniform k-mesh of 144 points, so these masses are from one of 432, with any finer points near the band edges.", "A check of the slopes at some points suggests that the interpolation makes the electrons about 7% too light.", "The remaining notes are on the crystal's structure and ground state.", "Started from a learned potential's guess instead, DFT relaxes the crystal into another form, with space group P4_2/mnm and 18.94 Å³ per atom, which is 17 meV per atom lower, and which the energy above the hull doesn't count.", "The magnetic order is undecided, since the lowest states are too close to rank with confidence.", "Without a U, the gap in r²SCAN of a compound with moments on an open d shell can be several times too narrow."], "on_the_method": {"known_error": "We have no test on magnets or on bands as narrow as its electrons' and holes', whose masses depend strongly on the functional, and whose real carriers often hop as small polarons."}}, "run_times": {"this_property": ["r²SCAN single point with band energies, 10 runs (18 atoms, 128 k-points, spin-polarised): from 8 s (bands at 26 k-points) to 62 s (bands at 320 k-points) on 16 vCPUs, summing to 5.8 min.", "BoltzTraP2, band interpolation and Boltzmann transport, 2 runs (18 atoms, 10 bands): 4 s (29 irreducible k-points) and 4 s (67 irreducible k-points) on 4 vCPUs (Intel Xeon).", "Together these used 94 vCPU-minutes."]}}